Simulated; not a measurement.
{"formula": "Li2Ba2US5", "space_group": "C2/m", "property": "effective masses", "method": {"name": "r²SCAN without spin–orbit coupling or phonons, as the bare bands' conductivity masses, averaged over each edge's carriers at 300 K", "program": "The DFT code and BoltzTraP2 26.3.1"}, "notes": ["A carrier's mass is the harmonic mean over directions.", "The distance to the next band is the least at one k-point, among the states within 0.1 eV of the edge.", "The moments are held in their order, which a real crystal may have lost at 300 K. Another order, even of nearly the same energy, can halve or double a heavy mass.", "Values are capped at 50 mₑ. A heavier mass is only rough, and the interpolation's noise can make it far too light.", "In reality an actinide's 5f bands are much changed by spin–orbit coupling and by correlation, which are left out, so the figures for any edge that is made of them are only a rough guide.", "The remaining notes are on the crystal's structure and ground state.", "A partly filled 5f shell has several states in r²SCAN, and a calculation can end in one that is up to 0.1 eV per atom above the lowest, with another gap and another ranking of the magnetic orders.", "The ground state's moments on uranium are the spins alone, without the orbital moments that spin–orbit coupling brings. The real moments on uranium, and their order, may be quite different, or they may vanish.", "r²SCAN puts the filled 5f levels of uranium too high and the empty ones too low, so the real gap may be much wider than r²SCAN's.", "With spin–orbit coupling a gap in r²SCAN is usually too narrow, so it needn't be nearer the real one than the gap without.", "r²SCAN can choose the wrong magnetic order, or give one to a crystal that really has none."], "caution": "Some of these results are doubtful; see the notes after them.", "structure": {"cell": {"a": 13.725, "b": 4.187, "c": 9.732, "beta": 118.3}, "sites": [["Li", "4i", 0.4287, 0, 0.6754], ["Ba", "4i", 0.1712, 0, 0.7167], ["U", "2a", 0, 0, 0], ["S", "2d", 0, 0.5, 0.5], ["S", "4i", 0.1543, 0, 0.2969], ["S", "4i", 0.395, 0, 0.0651]], "relaxed_in": "r²SCAN", "starting_structure": "a guess, made by putting other elements into another crystal's structure, and relaxing or resizing it with learned potentials"}, "values": {"electron_mass_mₑ": 9.6, "electron_masses_by_direction_mₑ": {"along b": 3.2, "at 9° from the normal to the bc plane": "over 50", "at 9° from c": "over 50"}, "electron_density_of_states_mass_mₑ": 8.7, "effective_density_of_conduction_states_at_300_K_per_cm3": 6.5e+20, "distance_to_the_next_conduction_band_of_its_spin_eV": 0.12, "hole_mass_mₑ": 2.3, "hole_masses_by_direction_mₑ": {"along b": 0.84, "along a": 9.0, "normal to the ab plane": "over 50"}, "hole_density_of_states_mass_mₑ": 3.1, "effective_density_of_valence_states_at_300_K_per_cm3": 1.4e+20, "distance_to_the_next_valence_band_of_its_spin_eV": 0.36}, "ground_state": {"method": "r²SCAN", "program": "dft", "energy_above_hull_meV_per_atom": 0, "magnetic_order": "antiferromagnetic", "kind_of_order_is_decided_in_this_method": false}, "notes_on_the_results": {"notes": ["Electrons: 3.25 mₑ along b, 330 at 9° from the normal to the bc plane and 540 at 9° from c, with a harmonic mean of 9.60. Their density-of-states mass, with all bands and valleys, is 8.73 mₑ. At the edge's own wavevector, the next band of its spin lies 0.17 eV higher. Among the states within 0.1 eV of the edge, that vertical distance falls to about 0.12 eV.", "Holes: 0.84 mₑ along b, 8.99 along a and over 100000 normal to the ab plane, with a harmonic mean of 2.30. Their density-of-states mass, with all bands and valleys, is 3.08 mₑ. At the edge's own wavevector, the next band of its spin lies 0.45 eV lower. Among the states within 0.1 eV of the edge, that vertical distance falls to about 0.36 eV.", "The gap of these bands, 0.70 eV, is well under HSE06's, 2.27, so their edges may be other states than the real ones, or have other shapes.", "The magnetic cell is twice as large as the crystal's primitive cell. That folds the bands, so the next band can be the same one, brought from another wavevector.", "The remaining notes are on the crystal's structure and ground state.", "The magnetic order is undecided, since the lowest states are too close to rank with confidence."], "on_the_method": {"known_error": "We have no test on magnets or on bands as narrow as its electrons', whose masses depend strongly on the functional, and whose real carriers often hop as small polarons."}}, "run_times": {"this_property": ["r²SCAN single point with band energies, 6 runs (20 atoms, 96 k-points, spin-polarised): from 43 s (bands at 2 k-points) to 1.9 min (bands at 320 k-points) on 16 vCPUs, summing to 7.4 min.", "BoltzTraP2, band interpolation and Boltzmann transport (20 atoms, 12 bands, 241 irreducible k-points): 6 s on 4 vCPUs (AMD EPYC).", "Together these used 2.0 vCPU-hours."]}}